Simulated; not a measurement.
{"reaction": "WH2(O)F2 + BH3 → WH3(O)F + BH2F", "what": "Exchange of ligands in the gas: F on W changes places with H on the B of BH3.", "about": "One reaction of two uncharged molecules in the gas. The first is a precursor for atomic layer or chemical vapour deposition, a fragment of one or the product of its earlier exchanges, and the other a co-reactant, etchant, by-product or radical that it may meet. Such reactions run where doses overlap, and are only analogues of those on a surface. The reaction was listed by rule, so the same pair may react faster in another way, and its molecules may never have been made. Each is taken as a monomer, though some, such as BH3 and many of Al's, dimerise. Formulas show which atoms are joined, and no multiple bonds.", "method": {"program": "PySCF 2.15.1, in Gaussian basis sets with density fitting. Elements beyond Kr have scalar-relativistic core potentials, and lighter ones no relativity.", "search": "The learned potential OrbMol-v2 searched each molecule's shapes, conformers and spins. It sought the path from random guesses with the bonds half made, and by drawing the free molecules together, and followed each saddle down on both sides. Isomers of one complex are taken to interconvert freely.", "structures": "The lowest few forms of each molecule and the lowest path's saddles were relaxed in ωB97X-D3(BJ), in def2-TZVP with def2-SVP on C and H. So were that path's intermediates, and the reactants' complex and the deepest one where the potential binds them by over 34 kJ/mol, in one whole spin. That functional also gave the harmonic vibrations (by finite differences), the dipoles, the Mayer bond orders and the Hirshfeld charges, whose free atoms are spherical, spin-restricted Hartree–Fock ones. A structure that is marked as repeated is ωB97X-V's instead, as are its vibrations.", "energies": "Single points on those structures in def2-TZVPD, with no counterpoise correction. ωB97M-V is the main method, and each molecule has the spin that is lowest in it. Open shells are unrestricted, and so is a singlet saddle, pair's complex or molecule with a partly filled d shell, where ωB97X-D3(BJ) finds that lower. Those states were tested for stability only in that functional, from which the others start. The d⁰ molecules of Cr, Ru and Os were tested too, unless a doubt says otherwise, but are taken as open shells only where all four functionals prefer that by 8 kJ/mol or more, since exact exchange favours it. Other singlet molecules are restricted and untested. r²SCAN has no exact exchange, and usually puts barriers too low. Spin–orbit coupling is left out, but for the levels of free O, OH and halogen atoms, which are from separate first-order PBE0 runs in our DFT code.", "CCSD(T)": "On restricted Hartree–Fock orbitals with a frozen core, in def2-TZVPP, plus MP2's change on going to def2-QZVPP. It isn't extrapolated to a complete basis. Transition metals' outer s and p shells, and the d shells of Ga to Br and In to I, are correlated in these valence bases with no counterpoise correction, which overbinds their saddles and complexes (by up to 26 kJ/mol, or 39%, in a few tests in MP2).", "thermal_terms": "Ideal gases at 1 bar, of rigid rotors with unscaled harmonic vibrations, each in one conformer. The entropy of modes under about 100 cm⁻¹ is damped by Grimme's formula. All the methods share these terms.", "rates": "Transition-state theory from the free reactants over each saddle, with Eckart's tunnelling. That is in series with their meeting, as hard spheres 5 Å across, and with the products' parting, by detailed balance with such a meeting (or for a single product, with its falling apart at kT/h). They're forward rates, in the limit of high pressure, with any complex in a steady state. An error of 10 kJ/mol changes one eightfold at 300 °C. The shared entropies' error can be tenfold too, and isn't in the spread."}, "known_errors": ["Against measurements on small molecules, ωB97M-V missed three of our five marks. Its reaction enthalpies are off by 7 kJ/mol on average (8%) in 27 cases with no transition metal, which passed, and by 20 (24%) in 14 with one, which missed. Its 16 rates of abstraction are off threefold on average, which passed. Its 12 other rates are off twentyfold, and their changes between like cases by 106%, which missed. The worst are its only two of transition metals: Ti(NMe2)4 with NH3 is ten million times too slow, for no known reason, and Fe(CO)4 with H2, which changes spin, 20,000 times too fast. Its 20 activation energies are off by 7 kJ/mol (42%), which missed. In that order CCSD(T), which lacks that Ti case, is off by 6%, 16%, elevenfold, eightfold and 21%. Four more cases have no calculated rate. Nearly all the rates are of silanes and germanes, and none is of Mo, W, Ru, Rh or Ir, nor of an exchange between centres, a silylation, an addition to an oxo or a transfer of O.", "In 47 random cases with a rate, most of them small, a separate search from other random starts gave one over ten times higher in 1 (2%), by 300,000 times, and over ten times lower in 2.", "DFT refines only the potential's lowest saddle for a stage, unless that fails. "], "molecules": {"WH2(O)F2": {"spin": "singlet", "reacting_bonds": ["W–F 1.87 Å, order 0.96"], "charges_e": ["W +0.80"], "dipole_D": 0.5, "symmetry_number": 1}, "BH3": {"spin": "singlet", "reacting_bonds": ["B–H 1.20 Å, order 0.98"], "charges_e": ["B +0.18"], "dipole_D": 0.0, "symmetry_number": 6}, "WH3(O)F": {"spin": "singlet", "reacting_bonds": ["W–H 1.69 Å, order 0.96"], "charges_e": ["W +0.67"], "dipole_D": 1.24, "symmetry_number": 1}, "BH2F": {"spin": "singlet", "reacting_bonds": ["B–F 1.32 Å, order 1.21"], "charges_e": ["B +0.26"], "dipole_D": 0.79, "symmetry_number": 2}}, "reaction_enthalpy_at_298_K_kJ_mol": {"ωB97M-V": -59.3, "PW6B95-D3(BJ)": -61.0, "PBE0-D3(BJ)": -61.4, "r²SCAN-D4": -47.8, "CCSD(T)": -62.3, "range": "14.5 kJ/mol, 25% of their mean size", "signs": "agree"}, "of_which_zero_point_kJ_mol": 4.0, "reaction_entropy_at_298_K_J_mol_K": 13.6, "ωB97M-V_reaction_free_energy_at_1_bar_kJ_mol": {"100 °C": -64.3, "200 °C": -65.4, "300 °C": -66.5, "400 °C": -67.4}, "paths": [{"whole_spin": "singlet", "tries": 64, "path": "The lowest found. A lower one may exist.", "stages": [{"no_barrier": "On the potential the free reactants can fall together into an intermediate with both the old and the new bonds with no barrier. ωB97X-D3(BJ) single points at 22 places on that approach, from +2 to -69 kJ/mol over those molecules in their lowest spins, show none over 4 kJ/mol, though one between two of them wouldn't show, and that functional and basis tend to bind more than ωB97M-V does."}, {"saddle_between": "an intermediate with both the old and the new bonds and the products' complex, by descents in DFT", "imaginary_mode_cm-1": "43i", "enthalpy_over_the_free_reactants_at_298_K_kJ_mol": {"ωB97M-V": -88.5, "PW6B95-D3(BJ)": -99.8, "PBE0-D3(BJ)": -102.1, "r²SCAN-D4": -99.6, "CCSD(T)": -95.4, "range": "13.6 kJ/mol, 14% of their mean size", "signs": "agree"}, "of_which_zero_point_kJ_mol": 16.8, "entropy_at_298_K_J_mol_K": -160.5, "parting": ["W–F 2.15 Å, order 0.34", "B–H 1.34 Å, order 0.50"], "forming": ["W–H 1.84 Å, order 0.45", "B–F 1.50 Å, order 0.70"], "other_bonds_between_the_two": ["W–B 2.47 Å, order 0.29"], "charge_on_the_first_reactants_atoms_e": 0.06, "structure_Å": "W 0.00 0.00 0.00; F 1.76 0.30 -0.60; F -0.28 -0.13 -2.12; H -1.28 1.05 0.36; H 0.29 1.36 0.93; O -0.02 -1.08 1.27; B -1.49 -0.92 -1.73; H -1.20 -2.09 -1.63; H -1.72 -0.40 -0.52; H -2.48 -0.57 -2.30"}], "lowest_complexes_found": [{"what": "the reactants' complex", "enthalpy_over_the_free_reactants_at_298_K_kJ_mol": {"ωB97M-V": -80.7, "PW6B95-D3(BJ)": -101.4, "PBE0-D3(BJ)": -106.3, "r²SCAN-D4": -112.5, "range": "31.8 kJ/mol, 32% of their mean size", "signs": "agree"}, "entropy_at_298_K_J_mol_K": -158.1, "parting": ["W–F 1.87 Å, order 1.01", "B–H 1.25 Å, order 0.71"], "forming": ["W–H 2.08 Å, order 0.23", "B–F 3.03 Å, order 0.00"], "other_bonds_between_the_two": ["W–B 2.24 Å, order 0.50", "W–H 2.10 Å, order 0.23", "H–B 1.25 Å, order 0.71"], "charge_on_the_first_reactants_atoms_e": 0.09}]}], "rates": {"°C": [100, 200, 300, 400], "log10_rate_constant_cm3_per_molecule_and_s": {"ωB97M-V": [-9.2, -9.2, -9.1, -9.1], "PW6B95-D3(BJ)": [-9.2, -9.2, -9.1, -9.1], "PBE0-D3(BJ)": [-9.2, -9.2, -9.1, -9.1], "r²SCAN-D4": [-9.2, -9.2, -9.1, -9.1], "CCSD(T)": [-9.2, -9.2, -9.1, -9.1], "range": [0.0, 0.0, 0.0, 0.0]}, "ωB97M-V_log10_chance_per_collision": [0.0, 0.0, 0.0, 0.0], "ωB97M-V_limited_at_300_°C_by": "the reactants' meeting, so this is only a ceiling, and the need to line up can make the real rate far lower", "ωB97M-V_tunnelling_factor_at_the_highest_saddle": [1.0, 1.0, 1.0, 1.0]}, "doubts": ["Some of these results are doubtful; see the notes after them."], "notes_on_the_results": {"doubts": ["Its highest saddle lies below the free reactants in electronic energy, where transition-state theory overstates the rate."]}, "run_times": ["search over shapes, conformers and spins, with the learned potential OrbMol-v2, 4 runs (4 to 6 atoms): 12 to 15 s each on 4 vCPUs (AMD EPYC, Intel Xeon).", "ωB97X-D3(BJ) relaxations and vibrations, and single points in four functionals, in PySCF, 3 runs (6 atoms): 107 to 171 s each on 8 vCPUs (AMD EPYC).", "search for forms with the ligands in other places, with the learned potential OrbMol-v2, 2 runs (6 atoms): 28 to 33 s each on 4 vCPUs (AMD EPYC).", "ωB97X-D3(BJ) relaxations and vibrations, and single points in four functionals, in PySCF, 3 runs (4 to 6 atoms): 14 to 103 s each on 4 vCPUs (AMD EPYC).", "search for a reaction's path, with the learned potential OrbMol-v2 (10 atoms): 189 s on 16 vCPUs (AMD EPYC).", "ωB97X-D3(BJ) single points along a path, in PySCF (10 atoms): 108 s on 8 vCPUs (AMD EPYC).", "ωB97X-D3(BJ) saddle search and vibrations, and single points in four functionals, in PySCF (10 atoms): 1,110 s on 8 vCPUs (AMD EPYC).", "ωB97X-D3(BJ) relaxation of a complex, its vibrations, and single points in four functionals, in PySCF, 3 runs (10 atoms): 359 to 494 s each on 8 vCPUs (Intel Xeon).", "ωB97X-V relaxation of a complex, its vibrations, and single points in four functionals, in PySCF (10 atoms): 696 s on 16 vCPUs (Intel Xeon).", "CCSD(T) in a triple-zeta basis, and MP2 in that and a quadruple-zeta one, in PySCF, 2 runs (6 to 10 atoms): 212 to 535 s each on 8 vCPUs (AMD EPYC).", "CCSD(T) in a triple-zeta basis, and MP2 in that and a quadruple-zeta one, in PySCF, 3 runs (4 to 6 atoms): 5 to 126 s each on 4 vCPUs (AMD EPYC)."]}